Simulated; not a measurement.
{"series": "Wet etching by HF₂⁻, with 3 further water molecules: Ge(SiH₃)–H, with H or OH on the centre", "what_changes": "the number of OH groups on the centre", "about": "These values are gathered from the members' own records, and the series may have further members that aren't given here. A pair of members is compared in the methods that have both. The methods disagree on it if two put it in opposite orders, each by more than any stated margin, and it's otherwise too close to tell if one is within that margin. Signs are counted likewise. A percentage is null where the mean size is within the margin. Agreement between methods doesn't show that they're right.", "quantities": [{"quantity": "the free-energy barrier at 25 °C, in kJ/mol, as the largest rise from the separate reactants, their complex or an intermediate", "methods_and_checks": ["Each cluster is a free molecule, whose name gives the bond that breaks after a dash, or as atoms 1 and 2 of its SMILES, and one step's rate isn't a film's etch rate. The functionals' values are def2-TZVPD single points by PySCF 2.15.1, in SMD water unless another continuum is named, on B3LYP-D4's structures, which a learned potential proposed, and with B3LYP-D4's vibrations. Any CCSD(T) is Psi4 1.11's DLPNO, with MP2's correction to the basis limit and ωB97M-V's solvation. The separate reactants are the cluster alone, and the etchant with its waters, each at 1 mol/L but for water, which is pure. Every method's barrier is along the path whose top is the lowest found by ωB97M-V, though it may start from a minimum beside that path, and every method's highest free energy is on that same path, which needn't be the lowest by the other methods. These calculations missed their check against measurements. ωB97M-V's barriers are 13 kJ/mol (17%) off on average for molecules in water, and order 49 of 53 clearly different pairs rightly, but its differences are about as far off as the measured ones are large. Against films' etch rates it's 27 kJ/mol (30%) off for Si, Ge and their compounds, and 44 (54%) too low for metals' oxides. It orders only 24 of 35 clear pairs of films rightly, and wrongly makes nitride faster than silica in dilute HF, and Ge slower than Si in H₂O₂."], "members": [{"member": "GeH₂(SiH₃)–H", "note": "Direct.", "ωB97M-V": 139.3, "PBE0-D3(BJ)": 134.3, "r²SCAN-D4": 123.6, "LC-ωPBE-D3(BJ)": 145.9, "CCSD(T)": 159.9, "ωB97M-V in C-PCM": 137.3}, {"member": "GeH(SiH₃)(OH)–H", "note": "Associative.", "ωB97M-V": 125.1, "PBE0-D3(BJ)": 120.4, "r²SCAN-D4": 103.9, "LC-ωPBE-D3(BJ)": 134.2, "CCSD(T)": 145.4, "ωB97M-V in C-PCM": 122.8}, {"member": "Ge(SiH₃)(OH)₂–H", "note": "Associative.", "ωB97M-V": 117.6, "PBE0-D3(BJ)": 111.4, "r²SCAN-D4": 92.6, "LC-ωPBE-D3(BJ)": 127.8, "ωB97M-V in C-PCM": 109.1}], "agreement": {"margin": 4.0, "all methods": {"on_each_member's_sign": {"agree": 3, "disagree": 0}, "on_each_pair's_order": {"agree": 3, "disagree": 0}}, "PBE0-D3(BJ) against ωB97M-V": {"on_each_member's_sign": {"agree": 3, "disagree": 0}, "on_each_pair's_order": {"agree": 3, "disagree": 0}, "mean_difference": -5.3, "mean_absolute_difference_as_percent_of_the_mean_size": 4.2, "mean_absolute_difference_in_changes_between_members_as_percent_of_their_mean_size": 6.9}, "r²SCAN-D4 against ωB97M-V": {"on_each_member's_sign": {"agree": 3, "disagree": 0}, "on_each_pair's_order": {"agree": 3, "disagree": 0}, "mean_difference": -20.6, "mean_absolute_difference_as_percent_of_the_mean_size": 16.2, "mean_absolute_difference_in_changes_between_members_as_percent_of_their_mean_size": 42.9}, "LC-ωPBE-D3(BJ) against ωB97M-V": {"on_each_member's_sign": {"agree": 3, "disagree": 0}, "on_each_pair's_order": {"agree": 3, "disagree": 0}, "mean_difference": 8.63, "mean_absolute_difference_as_percent_of_the_mean_size": 6.8, "mean_absolute_difference_in_changes_between_members_as_percent_of_their_mean_size": 16.6}, "ωB97M-V in C-PCM against ωB97M-V": {"on_each_member's_sign": {"agree": 3, "disagree": 0}, "on_each_pair's_order": {"agree": 3, "disagree": 0}, "mean_difference": -4.27, "mean_absolute_difference_as_percent_of_the_mean_size": 3.4, "mean_absolute_difference_in_changes_between_members_as_percent_of_their_mean_size": 30.0}, "CCSD(T) against ωB97M-V": {"on_each_member's_sign": {"agree": 2, "disagree": 0}, "on_each_pair's_order": {"agree": 1, "disagree": 0}, "mean_difference": 20.5, "mean_absolute_difference_as_percent_of_the_mean_size": 15.5, "mean_absolute_difference_in_changes_between_members_as_percent_of_their_mean_size": 2.1}}}, {"quantity": "the path's highest free energy above the separate reactants at 25 °C, in kJ/mol", "methods_and_checks": ["Each cluster is a free molecule, whose name gives the bond that breaks after a dash, or as atoms 1 and 2 of its SMILES, and one step's rate isn't a film's etch rate. The functionals' values are def2-TZVPD single points by PySCF 2.15.1, in SMD water unless another continuum is named, on B3LYP-D4's structures, which a learned potential proposed, and with B3LYP-D4's vibrations. Any CCSD(T) is Psi4 1.11's DLPNO, with MP2's correction to the basis limit and ωB97M-V's solvation. The separate reactants are the cluster alone, and the etchant with its waters, each at 1 mol/L but for water, which is pure. Every method's barrier is along the path whose top is the lowest found by ωB97M-V, though it may start from a minimum beside that path, and every method's highest free energy is on that same path, which needn't be the lowest by the other methods. These calculations missed their check against measurements. ωB97M-V's barriers are 13 kJ/mol (17%) off on average for molecules in water, and order 49 of 53 clearly different pairs rightly, but its differences are about as far off as the measured ones are large. Against films' etch rates it's 27 kJ/mol (30%) off for Si, Ge and their compounds, and 44 (54%) too low for metals' oxides. It orders only 24 of 35 clear pairs of films rightly, and wrongly makes nitride faster than silica in dilute HF, and Ge slower than Si in H₂O₂."], "members": [{"member": "GeH₂(SiH₃)–H", "ωB97M-V": 139.3, "PBE0-D3(BJ)": 134.3, "r²SCAN-D4": 123.6, "LC-ωPBE-D3(BJ)": 145.9, "CCSD(T)": 159.9, "ωB97M-V in C-PCM": 137.3}, {"member": "GeH(SiH₃)(OH)–H", "ωB97M-V": 125.1, "PBE0-D3(BJ)": 120.4, "r²SCAN-D4": 103.9, "LC-ωPBE-D3(BJ)": 134.2, "CCSD(T)": 145.4, "ωB97M-V in C-PCM": 122.8}, {"member": "Ge(SiH₃)(OH)₂–H", "ωB97M-V": 117.6, "PBE0-D3(BJ)": 111.4, "r²SCAN-D4": 92.6, "LC-ωPBE-D3(BJ)": 127.8, "ωB97M-V in C-PCM": 109.1}], "agreement": {"margin": 4.0, "all methods": {"on_each_member's_sign": {"agree": 3, "disagree": 0}, "on_each_pair's_order": {"agree": 3, "disagree": 0}}, "PBE0-D3(BJ) against ωB97M-V": {"on_each_member's_sign": {"agree": 3, "disagree": 0}, "on_each_pair's_order": {"agree": 3, "disagree": 0}, "mean_difference": -5.3, "mean_absolute_difference_as_percent_of_the_mean_size": 4.2, "mean_absolute_difference_in_changes_between_members_as_percent_of_their_mean_size": 6.9}, "r²SCAN-D4 against ωB97M-V": {"on_each_member's_sign": {"agree": 3, "disagree": 0}, "on_each_pair's_order": {"agree": 3, "disagree": 0}, "mean_difference": -20.6, "mean_absolute_difference_as_percent_of_the_mean_size": 16.2, "mean_absolute_difference_in_changes_between_members_as_percent_of_their_mean_size": 42.9}, "LC-ωPBE-D3(BJ) against ωB97M-V": {"on_each_member's_sign": {"agree": 3, "disagree": 0}, "on_each_pair's_order": {"agree": 3, "disagree": 0}, "mean_difference": 8.63, "mean_absolute_difference_as_percent_of_the_mean_size": 6.8, "mean_absolute_difference_in_changes_between_members_as_percent_of_their_mean_size": 16.6}, "ωB97M-V in C-PCM against ωB97M-V": {"on_each_member's_sign": {"agree": 3, "disagree": 0}, "on_each_pair's_order": {"agree": 3, "disagree": 0}, "mean_difference": -4.27, "mean_absolute_difference_as_percent_of_the_mean_size": 3.4, "mean_absolute_difference_in_changes_between_members_as_percent_of_their_mean_size": 30.0}, "CCSD(T) against ωB97M-V": {"on_each_member's_sign": {"agree": 2, "disagree": 0}, "on_each_pair's_order": {"agree": 1, "disagree": 0}, "mean_difference": 20.5, "mean_absolute_difference_as_percent_of_the_mean_size": 15.5, "mean_absolute_difference_in_changes_between_members_as_percent_of_their_mean_size": 2.1}}}]}